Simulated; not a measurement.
{"formula": "MgTe3O8", "space_group": "C2/c", "property": "effective masses", "method": {"name": "r²SCAN without spin–orbit coupling or phonons, as the bare bands' conductivity masses, averaged over each edge's carriers at 300 K", "program": "The DFT code and BoltzTraP2 26.3.1", "known_error": "In our tests against HSE06 with spin–orbit coupling, r²SCAN's mean masses were 8% off for the electrons of 12 semiconductors and 13% off for the holes of nine, which were mostly too light."}, "notes": ["A carrier's mass is the harmonic mean over directions.", "The distance to the next band is the least at one k-point, among the states within 0.1 eV of the edge.", "Spin–orbit coupling on its heavy atoms can change the masses markedly.", "Coordinates of k are in the reciprocal axes of the conventional cell.", "The remaining notes are on the crystal's structure and ground state.", "The gap in r²SCAN is typically 20 to 30% too narrow, by our tests."], "caution": "The crystal's structure or ground state is in some doubt; see the notes after the results.", "values": {"electron_mass_mₑ": 0.54, "electron_masses_by_direction_mₑ": {"at 11° from the normal to the bc plane": 0.35, "at 11° from c": 0.66, "along b": 0.84}, "electron_density_of_states_mass_mₑ": 0.53, "effective_density_of_conduction_states_at_300_K_per_cm3": 9.7e+18, "conduction_bottom_at": "zone-boundary point k = (1, 0, 0)", "distance_to_the_next_conduction_band_eV": 0.06, "hole_mass_mₑ": 1.1, "hole_masses_by_direction_mₑ": {"at 11° from a": 0.53, "along b": 1.7, "at 11° from the normal to the ab plane": 3.0}, "hole_density_of_states_mass_mₑ": 5.1, "effective_density_of_valence_states_at_300_K_per_cm3": 2.9e+20, "valence_top_at": "zone-boundary point k = (0.5, 0.5, −0.5)", "distance_to_the_next_valence_band_eV": 0.0}, "structure": {"cell": {"a": 12.294, "b": 5.383, "c": 10.07, "beta": 116.57}, "sites": [["Mg", "4e", 0, 0.457, 0.25], ["Te", "4a", 0, 0, 0], ["Te", "8f", 0.2199, 0.0758, 0.8608], ["O", "8f", 0.0759, 0.229, 0.6632], ["O", "8f", 0.1048, 0.1154, 0.4115], ["O", "8f", 0.1049, 0.2504, 0.1252], ["O", "8f", 0.1767, 0.3977, 0.9093]], "relaxed_in": "r²SCAN", "starting_structure": "a guess, made by putting other elements into another crystal's structure, and relaxing or resizing it with learned potentials"}, "ground_state": {"method": "r²SCAN", "program": "dft", "energy_above_hull_meV_per_atom": 50, "magnetic_order": "none"}, "notes_on_the_results": {"notes": ["The remaining notes are on the crystal's structure and ground state.", "Learned potentials relaxed some other structures of this formula and put them higher, and DFT didn't calculate them, so one may still be lower."]}, "run_times": {"this_property": ["r²SCAN single point with band energies, 6 runs (24 atoms, 30 k-points): from 11 s (bands at 57 k-points) to 40 s (bands at 320 k-points) on 16 vCPUs (AMD EPYC), summing to 2.4 min.", "r²SCAN single point with band energies (24 atoms, 30 k-points, bands at 1 k-point): 11 s on 4 vCPUs (AMD EPYC).", "BoltzTraP2, band interpolation and Boltzmann transport (24 atoms, 6 bands, 663 irreducible k-points): 43 s on 4 vCPUs (AMD EPYC).", "Together these used 42 vCPU-minutes."]}}